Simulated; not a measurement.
{"material": "I4₁/amd BaCu₂O₂(100) on R-3 MgPSe₃(0001)", "family": "junctions of semiconductors and insulators", "design": {"substrate": "MgPSe3", "film": "BaCu2O2", "fit": 1}, "method": "One abrupt interface between two stoichiometric slabs in vacuum, at 0 K, with the film strained to the substrate. Indices are on the axes of each space group's standard setting. Each crystal was relaxed beforehand in r²SCAN+rVV10 in VASP. The learned potential PET-MAD ranked its faces and endings, and with D3 chose the arrangement, and but for magnetic metals and some other magnets set the film's thinning and inner displacements and each slab's far face, which DFT holds as they are. r²SCAN+rVV10 in our DFT code (PAW, 480 eV, dipole correction) relaxed up to 6 Å on each side of the interface, and the same atoms of each slab alone, for up to three pairs of endings. The values are those of the pair with the highest work of separation less the cost of its two cuts, which is the potential's less what the bare slabs gain in DFT. Band edges are those of the unstrained bulk crystals in HSE06, plus any spin–orbit shift from r²SCAN in VASP, lined up by the atoms' potentials in each slab's middle, and followed to the interface along any field there.", "check_against_measurements": {"summary": "The valence offsets were compared with published measurements on 103 pairs, whatever face was measured, and the conduction offsets on 40, many of them derived from measured gaps. They were 0.91 and 0.93 eV off (root mean square). Half of the valence offsets were within 0.38 eV, but 19 missed by over 1 eV, and the worst by 3.9 eV. Sorted afterwards, those with a face that is said to be made neutral by a partly filled plane, or with a warning of a field, did no better than predicting no change, and those with a gap of over 6 eV were about 1.2 eV off. The work and the dipole are unchecked. About a fifth of the library was added after this comparison: most of its magnets, ordered alloys and semimetals, every crystal of over 24 atoms, and those with Pr, Nd or a noble gas.", "properties": {"valence offset": {"bar": "missed, with a mean error in a change of 0.92 eV, against a bar of 0.35 and 1.76 for predicting no change", "least_change_taken_as_resolved": "0.95 eV"}, "conduction offset": {"bar": "missed, with a mean error in a change of 0.70 eV, against a bar of 0.35 and 1.42 for predicting no change", "least_change_taken_as_resolved": "0.95 eV"}}}, "known_limit": "Our DFT code often warns that a k-mesh, which is shifted off Γ, lacks the crystal's symmetry. For 107 bulk crystals with that warning, the HSE06 gaps were within 0.1 eV of VASP's. Its effect on the slabs is untested.", "warnings": ["Nothing tests how far the two crystals would react in time, or whether this interface could be grown. Other faces, endings or oxygen contents can give very different values."], "caution": "Some of these results are doubtful; see the notes after them.", "substrate": {"formula": "MgPSe3", "space_group": "R-3", "lattice_lengths_A": [6.392, 6.392, 20.19], "face": "(0001)", "cells_in_the_ending": 1, "outer_planes_before_relaxing": "Se₃, P at 0.6 Å, Mg₂ at 1.7 Å, P at 2.8 Å", "on_the_relaxed_bare_face": "each element's outermost atom lies at a depth of 0.0 Å for Se, 0.6 Å for P and 1.7 Å for Mg", "hse06_gap_eV": 3.0, "r2scan_rvv10_gap_without_spin_orbit_coupling_eV": 2.45, "spin_orbit_coupling_included": true, "bare_ionisation_energy_eV": 6.61, "bare_electron_affinity_eV": 3.61}, "film": {"formula": "BaCu2O2", "space_group": "I4_1/amd", "lattice_lengths_A": [5.693, 5.693, 10.027], "face": "(100)", "cells_in_the_ending": 1, "outer_planes_before_relaxing": "Cu, Ba₂Cu₂O₄ at 1.4 Å, Cu₂ at 2.8 Å (the cut goes through a plane of Cu₂, and leaves it partly filled, with Cu)", "on_the_relaxed_bare_face": "each element's outermost atom lies at a depth of 0.0 Å for Ba, 0.3 Å for Cu and 0.3 Å for O", "note": "The lattice lengths are the unstrained crystal's, and the bare levels the strained film's.", "hse06_gap_eV": 2.58, "r2scan_rvv10_gap_without_spin_orbit_coupling_eV": 1.58, "spin_orbit_coupling_included": true, "bare_ionisation_energy_eV": 3.63, "bare_electron_affinity_eV": 1.05}, "fit": "2 cells of BaCu₂O₂(100) on 3 of MgPSe₃(0001), with [011] along [10-10], in 106.1 Å² and 230 atoms; the film is strained by −2.8% and −4.4% in the plane and +4.6% along its normal", "values": {"valence_offset_eV": 1.23, "conduction_offset_eV": 0.82, "work_of_separation_J_per_m2": 0.49, "shortest_distance_across_A": 2.32, "interface_dipole_eV": -1.74, "alignment": "staggered (type II), with the lower conduction edge in MgPSe₃ and the higher valence edge in BaCu₂O₂"}, "standard_errors": {}, "definitions": {"valence_offset_eV": "The film's valence edge less the substrate's.", "conduction_offset_eV": "The film's conduction edge less the substrate's.", "work_of_separation_J_per_m2": "The energy to part the interface into two relaxed slabs, with the film still strained.", "shortest_distance_across_A": "The shortest distance between an atom of the substrate and one of the film.", "interface_dipole_eV": "How far joining raises the film's levels against the substrate's, from where a common vacuum level puts them."}, "search": ["the learned potential PET-MAD, with D3's dispersion, relaxed 32 placings, and has a work of separation of 0.71 J/m² for this one", "MgPSe₃ ends, before relaxing and in one cell of its face, in Se₃, P at 0.6 Å, Mg₂ at 1.7 Å, P at 2.8 Å", "BaCu₂O₂ ends, before relaxing and in one cell of its face, in Cu, Ba₂Cu₂O₄ at 1.4 Å, Cu₂ at 2.8 Å (the cut goes through a plane of Cu₂, and leaves it partly filled, with Cu)"], "other_endings": [], "bonding": "shortest distance across 2.32 Å (Cu–Se, the film's atom first); contacts within 1.17 times their covalent radii and 0.7 Å of both atoms' shortest: Cu–Se 1.9 per nm² at 2.32–2.38 Å, Ba–Se 7.5 per nm² at 3.32–3.74 Å, Ba–P 0.9 per nm² at 3.60 Å", "structure": {"cell_A": [[0.0, 11.071, 0.0], [-9.588, -5.535, 0.0], [0.0, 0.0, 51.84]], "symbols": "Se Se Se P Mg Mg P Se Se Se Se Se Se P Mg Mg P Se Se Se Se Se Se P Mg Mg P Se Se Se Se Se Se P Mg Mg P Se Se Se Se Se Se P Mg Mg P Se Se Se Se Se Se P Mg Mg P Se Se Se Se Se Se P Mg Mg P Se Se Se Se Se Se P Mg Mg P Se Se Se Se Se Se P Mg Mg P Se Se Se Cu Ba Ba Cu Cu O O O O Cu Cu Ba Ba Cu Cu O O O O Cu Cu Ba Ba Cu Cu O O O O Cu Cu Ba Ba Cu Cu O O O O Cu Cu Ba Ba Cu Cu O O O O Cu Cu Ba Ba Cu Cu O O O O Cu Cu Ba Ba Cu Cu O O O O Cu Cu Ba Ba Cu Cu O O O O Cu Cu Ba Ba Cu Cu O O O O Cu Cu Ba Ba Cu Cu O O O O Cu Cu Ba Ba Cu Cu O O O O Cu Cu Ba Ba Cu Cu O O O O Cu Cu Ba Ba Cu Cu O O O O Cu Cu Ba Ba Cu Cu O O O O Cu", "substrate_atoms": 90, "positions_from_the_learned_potential_A": [[-2.15, 3.67, 6.56], [-2.14, 0.02, 6.56], [-5.31, 1.84, 6.56], [-3.2, 1.84, 7.16], [-6.4, 3.69, 8.26], [-6.4, 0.0, 8.28], [-3.2, 1.85, 9.37], [-4.24, 0.02, 9.98], [-4.26, 3.67, 9.98], [-1.09, 1.86, 9.98], [-5.36, 1.84, 13.26], [-8.51, 3.72, 13.26], [-5.3, 5.51, 13.26], [-6.39, 0.0, 13.87], [-3.2, 1.85, 14.95], [-6.39, 3.69, 15.0], [-3.2, 5.54, 16.08], [-4.23, 3.7, 16.69], [-1.07, 1.82, 16.69], [-4.28, 0.02, 16.69], [-5.33, 5.57, 20.06], [-5.33, 1.9, 20.0], [-8.49, 3.72, 20.03], [-6.37, 3.72, 20.61], [-3.17, 5.56, 21.68], [-3.2, 1.88, 21.64], [-6.35, 3.7, 22.83], [-7.41, 1.83, 23.37], [-7.39, 5.55, 23.52], [-4.23, 3.7, 23.42], [-5.34, -1.86, 6.56], [-5.34, 5.55, 6.56], [-8.5, -3.7, 6.56], [-6.39, 7.38, 7.16], [-0.0, 3.69, 8.26], [-0.0, 0.0, 8.28], [-6.39, -3.69, 9.37], [-7.44, 5.55, 9.98], [-7.46, -1.87, 9.98], [-4.28, 7.39, 9.98], [-8.55, -3.7, 13.26], [-2.12, 3.72, 13.26], [-8.5, -0.02, 13.26], [-9.59, -5.54, 13.87], [-6.39, 7.38, 14.95], [-9.59, -1.85, 15.0], [-6.39, -0.0, 16.08], [-7.43, -1.84, 16.69], [-4.27, 7.35, 16.69], [-7.48, 5.56, 16.69], [-8.51, -0.04, 19.99], [-8.5, -3.66, 20.1], [-2.08, 3.71, 20.04], [-9.57, -1.83, 20.67], [-6.38, -0.01, 21.63], [-6.36, -3.62, 21.75], [-9.54, -1.77, 22.89], [-1.08, 1.9, 23.46], [-1.04, 5.59, 23.46], [-7.45, -1.78, 23.52], [-8.54, 3.67, 6.56], [-8.53, 0.02, 6.56], [-2.11, 7.37, 6.56], [-0.0, 7.38, 7.16], [-3.2, -1.84, 8.26], [-3.2, 5.54, 8.28], [-0.0, 7.38, 9.37], [-1.05, 5.55, 9.98], [-1.06, 9.2, 9.98], [-7.48, 1.86, 9.98], [-2.16, 7.37, 13.26], [-5.32, -1.82, 13.26], [-2.11, -0.02, 13.26], [-3.2, 5.54, 13.87], [-0.0, 7.38, 14.95], [-3.2, -1.85, 15.0], [-0.0, 11.07, 16.08], [-1.04, 9.23, 16.69], [-7.47, 1.82, 16.69], [-1.09, 5.56, 16.69], [-2.14, 0.01, 19.99], [-2.13, 7.4, 19.98], [-5.3, -1.86, 19.99], [-3.18, 9.23, 20.55], [-0.02, 0.01, 21.66], [-9.57, 1.82, 21.61], [-3.18, 9.21, 22.76], [-4.21, 7.41, 23.47], [-4.24, -0.01, 23.35], [-1.04, 9.22, 23.31], [-6.63, 4.86, 45.06], [-5.14, 1.9, 44.83], [-8.82, 1.06, 45.28], [-9.27, -2.54, 44.59], [-6.91, -3.89, 44.6], [-2.76, 0.49, 44.75], [-6.41, -0.28, 44.87], [-8.67, -4.22, 44.45], [-0.34, 4.67, 44.4], [-6.89, -1.11, 43.34], [-2.4, 1.1, 42.96], [-0.36, 4.66, 41.74], [-3.97, 3.93, 41.72], [-4.57, 0.11, 41.82], [-6.96, 1.5, 41.82], [-7.45, -2.07, 41.84], [-6.49, 5.08, 41.73], [-3.91, -1.51, 41.37], [-5.21, 1.77, 42.21], [-2.21, 1.45, 40.24], [-7.0, -1.32, 40.24], [-5.22, 1.8, 38.75], [-3.99, -1.66, 38.75], [-9.4, -2.71, 38.75], [-7.0, 6.98, 38.75], [-2.76, 0.58, 38.75], [-6.45, -0.45, 38.75], [-8.76, -4.38, 38.76], [-0.43, 4.51, 38.74], [-7.0, -1.32, 37.26], [-7.0, 4.22, 37.26], [-0.42, 4.57, 35.77], [-3.99, 3.87, 35.77], [-4.6, 0.06, 35.77], [-7.0, 1.45, 35.77], [-7.56, -2.18, 35.77], [-6.45, 5.09, 35.77], [-3.97, -1.61, 35.78], [-5.23, 1.74, 35.76], [-7.0, 4.21, 34.28], [-7.0, -1.32, 34.28], [-5.22, 1.8, 32.79], [-8.79, 1.1, 32.8], [-9.4, -2.71, 32.79], [-7.0, 6.98, 32.79], [-2.76, 0.58, 32.79], [-6.45, -0.45, 32.79], [-8.76, -4.38, 32.81], [-0.43, 4.51, 32.79], [-6.99, -1.32, 31.29], [-7.04, 4.17, 31.26], [-0.42, 4.56, 29.78], [-4.06, 3.77, 29.73], [-4.63, 0.05, 29.72], [-7.02, 1.42, 29.7], [-7.51, -2.19, 29.79], [-6.54, 5.01, 29.74], [-3.97, -1.59, 29.34], [-5.3, 1.65, 30.23], [-7.07, 4.05, 28.27], [-6.89, -1.13, 28.41], [-5.19, 1.82, 26.19], [-8.85, 0.98, 26.59], [-9.44, -2.75, 26.97], [-7.03, 6.95, 26.97], [-2.73, 0.57, 26.64], [-6.34, -0.2, 26.98], [-8.8, -4.41, 27.15], [-0.51, 4.45, 27.13], [-6.86, 4.82, 25.7], [-1.83, 2.1, 45.06], [-0.35, 10.2, 44.83], [-4.03, -1.71, 45.28], [-4.47, 5.77, 44.59], [-2.12, 4.41, 44.6], [-7.55, 3.26, 44.75], [-1.61, 8.02, 44.87], [-3.88, 4.08, 44.45], [-5.14, 7.43, 44.4], [-2.1, 7.19, 43.34], [-7.2, 3.87, 42.96], [-5.15, 7.43, 41.74], [-8.76, -4.38, 41.72], [-9.36, 2.88, 41.82], [-2.17, 9.8, 41.82], [-2.66, 6.24, 41.84], [-1.69, 2.31, 41.73], [-8.7, 1.26, 41.37], [-0.41, 10.08, 42.21], [-7.0, 4.21, 40.24], [-2.21, 6.99, 40.24], [-0.42, 10.1, 38.75], [-8.79, 1.1, 38.75], [-4.6, 5.6, 38.75], [-2.2, 4.21, 38.75], [-7.56, 3.35, 38.75], [-1.66, 7.85, 38.75], [-3.97, 3.92, 38.76], [-5.23, 7.27, 38.74], [-2.21, 6.98, 37.26], [-2.21, 1.45, 37.26], [-5.22, 7.33, 35.77], [-8.79, -4.43, 35.77], [-9.4, 2.83, 35.77], [-2.2, 9.75, 35.77], [-2.76, 6.12, 35.77], [-1.66, 2.32, 35.77], [-8.76, 1.16, 35.78], [-0.43, 10.04, 35.76], [-2.21, 1.45, 34.28], [-2.21, 6.99, 34.28], [-0.42, 10.1, 32.79], [-3.99, -1.66, 32.8], [-4.6, 5.6, 32.79], [-2.2, 4.21, 32.79], [-7.56, 3.35, 32.79], [-1.66, 7.85, 32.79], [-3.97, 3.92, 32.81], [-5.23, 7.27, 32.79], [-2.21, 6.96, 31.3], [-2.25, 1.4, 31.25], [-5.2, 7.32, 29.78], [-8.83, -4.49, 29.79], [-9.42, 2.81, 29.71], [-2.22, 9.73, 29.72], [-2.73, 6.08, 29.81], [-1.74, 2.24, 29.73], [-8.76, 1.17, 29.3], [-0.48, 9.96, 30.19], [-2.3, 1.3, 28.26], [-2.11, 7.14, 28.43], [-0.39, 10.11, 26.44], [-4.07, -1.76, 26.63], [-4.71, 5.49, 26.92], [-2.27, 4.08, 26.92], [-7.49, 3.31, 26.66], [-1.58, 8.07, 27.01], [-4.04, 3.83, 27.1], [-5.26, 7.2, 27.13], [-1.79, 1.89, 25.66]], "relaxed_positions_A": [[-2.15, 3.67, 6.56], [-2.14, 0.02, 6.56], [-5.31, 1.84, 6.56], [-3.2, 1.84, 7.16], [-6.4, 3.69, 8.26], [-6.4, 0.0, 8.28], [-3.2, 1.85, 9.37], [-4.24, 0.02, 9.98], [-4.26, 3.67, 9.98], [-1.09, 1.86, 9.98], [-5.36, 1.84, 13.26], [-8.51, 3.72, 13.26], [-5.3, 5.51, 13.26], [-6.39, 0.0, 13.87], [-3.2, 1.85, 14.95], [-6.39, 3.69, 15.0], [-3.2, 5.54, 16.08], [-4.23, 3.7, 16.69], [-1.07, 1.82, 16.69], [-4.28, 0.02, 16.69], [-5.29, 5.57, 20.0], [-5.27, 1.91, 19.91], [-8.43, 3.71, 19.93], [-6.33, 3.72, 20.54], [-3.15, 5.58, 21.69], [-3.23, 1.82, 21.73], [-6.32, 3.7, 22.77], [-7.37, 1.83, 23.31], [-7.32, 5.55, 23.5], [-4.22, 3.73, 23.4], [-5.34, -1.86, 6.56], [-5.34, 5.55, 6.56], [-8.5, -3.7, 6.56], [-6.39, 7.38, 7.16], [-0.0, 3.69, 8.26], [-0.0, 0.0, 8.28], [-6.39, -3.69, 9.37], [-7.44, 5.55, 9.98], [-7.46, -1.87, 9.98], [-4.28, 7.39, 9.98], [-8.55, -3.7, 13.26], [-2.12, 3.72, 13.26], [-8.5, -0.02, 13.26], [-9.59, -5.54, 13.87], [-6.39, 7.38, 14.95], [-9.59, -1.85, 15.0], [-6.39, 0.0, 16.08], [-7.43, -1.84, 16.69], [-4.27, 7.35, 16.69], [-7.48, 5.56, 16.69], [-8.5, -0.1, 19.94], [-8.46, -3.71, 20.12], [-2.06, 3.65, 20.05], [-9.55, -1.89, 20.68], [-6.37, -0.02, 21.56], [-6.28, -3.62, 21.79], [-9.54, -1.84, 22.9], [-1.08, 1.83, 23.51], [-1.01, 5.54, 23.43], [-7.44, -1.79, 23.51], [-8.54, 3.67, 6.56], [-8.53, 0.02, 6.56], [-2.11, 7.37, 6.56], [-0.0, 7.38, 7.16], [-3.2, -1.84, 8.26], [-3.2, 5.54, 8.28], [-0.0, 7.38, 9.37], [-1.05, 5.55, 9.98], [-1.06, 9.2, 9.98], [-7.48, 1.86, 9.98], [-2.16, 7.37, 13.26], [-5.32, -1.82, 13.26], [-2.11, -0.02, 13.26], [-3.2, 5.54, 13.87], [0.0, 7.38, 14.95], [-3.2, -1.85, 15.0], [0.0, 11.07, 16.08], [-1.04, 9.23, 16.69], [-7.47, 1.82, 16.69], [-1.09, 5.56, 16.69], [-2.1, -0.03, 20.13], [-2.12, 7.43, 20.03], [-5.19, -1.89, 20.06], [-3.13, 9.22, 20.84], [0.05, -0.08, 21.75], [-9.51, 1.77, 21.54], [-3.09, 9.24, 23.11], [-4.2, 7.32, 23.47], [-4.49, 0.1, 23.32], [-0.71, 9.02, 23.29], [-6.68, 4.83, 44.98], [-5.2, 1.87, 44.75], [-8.88, 1.03, 45.2], [-9.32, -2.56, 44.51], [-6.97, -3.92, 44.51], [-2.81, 0.47, 44.67], [-6.46, -0.31, 44.79], [-8.73, -4.25, 44.37], [-0.4, 4.64, 44.32], [-6.95, -1.14, 43.26], [-2.46, 1.07, 42.88], [-0.41, 4.63, 41.66], [-4.02, 3.9, 41.63], [-4.62, 0.09, 41.74], [-7.02, 1.47, 41.74], [-7.51, -2.1, 41.76], [-6.54, 5.05, 41.65], [-3.96, -1.54, 41.28], [-5.26, 1.74, 42.12], [-2.27, 1.42, 40.16], [-7.06, -1.34, 40.15], [-5.27, 1.77, 38.67], [-4.05, -1.69, 38.67], [-9.45, -2.73, 38.67], [-7.05, 6.95, 38.67], [-2.82, 0.56, 38.67], [-6.51, -0.48, 38.67], [-8.82, -4.41, 38.68], [-0.49, 4.48, 38.66], [-7.06, -1.35, 37.18], [-7.06, 4.19, 37.18], [-0.48, 4.54, 35.69], [-4.05, 3.84, 35.69], [-4.66, 0.03, 35.69], [-7.05, 1.42, 35.69], [-7.61, -2.21, 35.69], [-6.51, 5.06, 35.69], [-4.03, -1.64, 35.7], [-5.28, 1.71, 35.68], [-7.06, 4.19, 34.2], [-7.06, -1.34, 34.2], [-5.27, 1.77, 32.71], [-8.84, 1.07, 32.72], [-9.45, -2.73, 32.71], [-7.05, 6.95, 32.71], [-2.82, 0.56, 32.71], [-6.51, -0.48, 32.71], [-8.82, -4.41, 32.72], [-0.49, 4.48, 32.7], [-7.04, -1.33, 31.2], [-7.08, 4.17, 31.2], [-0.49, 4.52, 29.74], [-4.11, 3.77, 29.69], [-4.73, -0.01, 29.63], [-7.09, 1.35, 29.6], [-7.56, -2.21, 29.71], [-6.59, 4.99, 29.66], [-4.05, -1.65, 29.28], [-5.37, 1.62, 30.07], [-7.14, 4.02, 28.21], [-6.94, -1.11, 28.36], [-5.24, 1.83, 26.19], [-8.92, 1.01, 26.51], [-9.46, -2.72, 26.88], [-7.05, 6.98, 26.9], [-2.79, 0.55, 26.59], [-6.41, -0.18, 26.93], [-8.81, -4.38, 27.05], [-0.54, 4.47, 27.04], [-6.88, 4.85, 25.72], [-1.89, 2.07, 44.98], [-0.4, 10.17, 44.75], [-4.08, -1.74, 45.2], [-4.53, 5.74, 44.51], [-2.18, 4.38, 44.51], [-7.61, 3.23, 44.67], [-1.67, 8.0, 44.79], [-3.93, 4.05, 44.37], [-5.19, 7.4, 44.32], [-2.15, 7.16, 43.26], [-7.25, 3.84, 42.88], [-5.2, 7.4, 41.66], [-8.82, -4.41, 41.63], [-9.42, 2.85, 41.74], [-2.22, 9.77, 41.74], [-2.71, 6.21, 41.76], [-1.75, 2.29, 41.65], [-8.75, 1.23, 41.28], [-0.47, 10.05, 42.12], [-7.06, 4.19, 40.16], [-2.26, 6.96, 40.15], [-0.48, 10.07, 38.67], [-8.84, 1.07, 38.67], [-4.66, 5.57, 38.67], [-2.26, 4.19, 38.67], [-7.61, 3.32, 38.67], [-1.71, 7.83, 38.67], [-4.03, 3.9, 38.68], [-5.28, 7.25, 38.66], [-2.27, 6.95, 37.18], [-2.26, 1.42, 37.18], [-5.27, 7.31, 35.69], [-8.84, -4.46, 35.69], [-9.45, 2.8, 35.69], [-2.26, 9.72, 35.69], [-2.82, 6.09, 35.69], [-1.71, 2.29, 35.69], [-8.82, 1.13, 35.7], [-0.49, 10.01, 35.68], [-2.27, 1.42, 34.2], [-2.26, 6.96, 34.2], [-0.48, 10.07, 32.71], [-4.05, -1.69, 32.72], [-4.66, 5.57, 32.71], [-2.26, 4.19, 32.71], [-7.61, 3.32, 32.71], [-1.71, 7.83, 32.71], [-4.03, 3.9, 32.72], [-5.28, 7.25, 32.7], [-2.25, 6.95, 31.21], [-2.29, 1.4, 31.2], [-5.27, 7.28, 29.77], [-8.89, -4.51, 29.73], [-9.51, 2.75, 29.6], [-2.29, 9.66, 29.62], [-2.78, 6.07, 29.73], [-1.8, 2.23, 29.66], [-8.84, 1.12, 29.23], [-0.55, 9.93, 30.03], [-2.37, 1.27, 28.21], [-2.16, 7.16, 28.38], [-0.45, 10.13, 26.41], [-4.15, -1.76, 26.55], [-4.72, 5.53, 26.85], [-2.28, 4.12, 26.83], [-7.55, 3.3, 26.59], [-1.64, 8.08, 26.94], [-4.05, 3.87, 27.0], [-5.29, 7.21, 27.09], [-1.85, 1.92, 25.69]], "largest_force_eV_per_A": 0.044}, "notes_on_the_results": {"warnings": ["In the slab of BaCu₂O₂, the elements' potentials have shifted from the bulk's by amounts that differ by 0.31 eV, and their mean places its edges.", "BaCu₂O₂'s bare levels, and so the dipole, are those of its partly filled plane, and may be far from a real surface's. So may the line-up, where the crystals hardly bond.", "The joined cell has next to no gap in r²SCAN, so the offsets depend on how the states there are filled.", "Alone, the slab of BaCu₂O₂ has rearranged, moving an atom of Cu by 1.4 Å. Its bare levels are that slab's, and the work is measured against it."]}, "run_times": ["structure search with the learned potential PET-MAD and D3 (230 atoms): 833 s on 16 vCPUs (AMD EPYC).", "r²SCAN+rVV10 potentials and edges of a bulk crystal in our DFT code, 2 runs (10 atoms): 6 to 7 s each on 16 vCPUs (AMD EPYC).", "HSE06 band edges of a bulk crystal in our DFT code, 2 runs (10 atoms): 7 to 19 s each on 16 vCPUs (AMD EPYC, Intel Xeon).", "r²SCAN+rVV10 relaxation of a slab in our DFT code, 4 runs (90 to 230 atoms): 68 to 3,720 s each on 16 vCPUs (AMD EPYC, Intel Xeon).", "r²SCAN+rVV10 single point of a slab in our DFT code, 3 runs (90 to 230 atoms): 80 to 380 s each on 16 vCPUs (Intel Xeon)."]}